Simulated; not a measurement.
{"property": "local vibrational modes of a defect", "host": "zinc-blende GaP", "formula": "GaP", "defect": "an interstitial P", "symbol": "P_i", "charge": "+1", "space_group_of_the_host": "F-43m", "series": ["Local modes of an interstitial atom in zinc-blende GaP", "Local modes of P_i in zinc-blende GaP, by charge", "Local modes of P_i(+1) across hosts"], "method": "Every value is calculated by DFT, and not measured, in the plane-wave PAW program VASP 6.6.1, and is in the meta-GGA r²SCAN unless it's under another method's name. The cell has 64 sites, on the lattice of r²SCAN in our DFT code, with a shifted 2×2×2 k-mesh, a cutoff of 500 eV and the PAW files Ga_d_GW and P_GW. Its charge has a uniform background, and its forces no correction for that. Each run began with a rough one in PBEsol, from neutral atoms, whose mismatch in charge can set off a BRMIX warning there. The form and spin that it starts from were the lowest at this charge in HSE06, in a search of many sites, shapes and spins in our DFT code, in which this charge is stable for some Fermi levels. That leaves out states whose carrier spreads into the host's bands. Such a search misses a lower form in about 4% of cases. r²SCAN relaxed that start, and moved the light atom (P#1) by ±0.02 Å along three axes. The other force constants began as the perfect supercell's in r²SCAN, with guessed springs for new bonds. Those that a local mode needs were then calculated, by further moves along it, until at least 95% of it lay along calculated moves. That analysis is by our own code. To compare methods, r²SCAN, the screened hybrid HSE06 and the GGAs PBEsol and RPBE were each set to relax the defect in a cell of 64 sites with one k-point, and to move it there along the highest of those modes, up to three (only the highest of a degenerate set), allowing for a small change in their shape. All keep that one lattice. Each method's own would change its values. There is no dispersion term, spin–orbit coupling, temperature or zero-point expansion of the lattice.", "lab_check": "For modes of heavier atoms, r²SCAN passed a check against 45 measured lines in semiconductors, with none in an oxide. It found no mode for one. Its harmonic values of the rest were 2.0% off on average and 9% at worst, and its changes between defects in one host were 8% off, with the right sign in 269 of the 270 that were over 3%. HSE06 was about 2% off, and PBEsol and RPBE 3 to 4% too low. Over both H and heavier atoms, 45 isotope shifts were 4.6% off. Most of the measured lines were read in abstracts, reviews and tables, and no mode in a gap of the host's bands was among them.", "known_error": "No larger cell was tried in this host. In silicon, a cell of this size with this k-mesh mostly gave wavenumbers up to 3% lower than one of 216 sites, and another structure for H beside Pt or Ag. Harder PAW files at 950 eV changed 115 defects' modes by 0.5% on average and 7% at most. Moving every atom changed three defects' by at most 0.2%. A mode near a band's edge can count as local in one cell and not in another, and one can be missed if it's weakly localised, above all in a gap, or if it lies mostly on a displaced neighbour. Under 1,000 cm⁻¹ HSE06's values, which come from its forces, are now and then rough. ", "definitions": "A local mode here lies outside the perfect crystal's phonon bands (over 1% above their top, or in a gap and 2.5% clear of them), and has at least 30% of its kinetic energy on the light atoms and their neighbours. The defect's other atoms may have modes of their own, which are given apart, and only where they were calculated and lie over 2% above the bands. The point group is that of the atoms within about 3 Å of the defect, to 0.05 Å. Modes that it makes degenerate are given as one, at their mean, since the cell's shape and its k-points can split them, and can lower the point group too. Wavenumbers are harmonic unless they're called anharmonic, and are for each element's commonest isotope. Whether a mode shows in infrared absorption or Raman scattering isn't calculated. A light atom's force constants and own wavenumbers are with every other atom held, along its three principal axes, and aren't lines of a spectrum. Its quartiles are those of the wavenumbers among which its kinetic energy along that axis is shared once all atoms move. Inside the host's bands these are rough, since they rest mostly on the perfect crystal's force constants, and are no sharp lines. A small v is a vacancy.", "notes": ["The partly guessed force constants suggest a further mode above the host's bands, on the defect's other atoms. It wasn't calculated, and may be false."], "structure_in_r²SCAN": {"shape": "One P lies between the sites, with 2 P at 2.19 Å and 1 Ga at 2.21 Å. Of the host's other atoms, these have drawn apart: Ga–P from 2.36 to 3.24 Å and Ga–P from 2.36 to 3.24 Å.", "point_group": "Cs", "atoms_Å": {"P#1": "0.000 0.000 0.000", "P#2": "0.811 -0.464 -1.984", "P#3": "-1.984 -0.463 0.813", "Ga#4": "-0.501 2.096 -0.502", "Ga#5": "2.265 -1.712 -0.574", "Ga#6": "-0.573 -1.713 2.266", "P#7": "0.971 2.957 0.972", "P#8": "-2.024 2.706 -2.025"}, "largest_force_left_eV/Å": 0.009}, "electrons_in_r²SCAN": {"net_spin_μB": 0, "least_gap_within_one_spin_at_the_k_point_eV": 1.65, "energies_of_other_net_spins_above_it_unrelaxed_with_64_sites_and_one_k_point_eV": {"2 μB": 1.58}}, "top_of_the_host's_phonon_bands_in_r²SCAN": "398 cm⁻¹, from the force constants of a perfect cell of 216 sites. Those lack the long-range field of the longest longitudinal optical waves, which may lie higher, or in a gap. Without that field a gap among the optical bands can also close, and a mode in it then isn't listed.", "local_modes": [{"r²SCAN_wavenumber_cm⁻¹": 482, "degeneracy": 1, "lies": "21% above the host's phonon bands", "shares_of_its_kinetic_energy": {"P#1": 0.5, "P#3": 0.24, "P#2": 0.23}, "moves_for_a_longest_of_1": {"P#1": "0.71 0.01 -0.71", "P#2": "-0.09 0.17 0.66", "P#3": "-0.67 -0.18 0.09", "Ga#6": "0.01 -0.03 0.04", "P#7": "0.05 0.00 -0.05"}, "changes_of_bonds_with_those_moves": {"P#1–P#3": 1.58, "P#1–P#2": -1.57}, "direction_of_P#1's_move": "0° from a ⟨110⟩ direction", "by_method_with_64_sites_and_one_k_point_cm⁻¹": {"r²SCAN": 485, "HSE06": 501, "PBEsol": 470, "RPBE": 483}, "methods'_range_as_%_of_their_mean": 6.3}, {"r²SCAN_wavenumber_cm⁻¹": 463, "degeneracy": 1, "lies": "17% above the host's phonon bands", "motion": "It mainly stretches Ga#4–P#1.", "shares_of_its_kinetic_energy": {"Ga#4": 0.29, "P#1": 0.25, "P#8": 0.24, "P#7": 0.1, "P#2": 0.04, "P#3": 0.04}, "moves_for_a_longest_of_1": {"P#1": "0.00 -1.00 -0.01", "P#2": "0.12 0.10 0.35", "P#3": "0.34 0.10 0.12", "Ga#4": "-0.45 0.32 -0.46", "P#7": "0.39 0.34 0.39", "P#8": "0.69 -0.04 0.69"}, "changes_of_bonds_with_those_moves": {"P#1–P#3": -0.49, "P#1–P#2": -0.52, "P#1–Ga#4": 1.46}, "direction_of_P#1's_move": "1° from a ⟨100⟩ direction", "by_method_with_64_sites_and_one_k_point_cm⁻¹": {"r²SCAN": 462, "HSE06": 467, "PBEsol": 441, "RPBE": 449}, "methods'_range_as_%_of_their_mean": 5.6}, {"r²SCAN_wavenumber_cm⁻¹": 433, "degeneracy": 1, "lies": "9% above the host's phonon bands", "shares_of_its_kinetic_energy": {"P#2": 0.3, "P#3": 0.29, "P#1": 0.14, "P#8": 0.09, "Ga#4": 0.04, "P#7": 0.02}, "moves_for_a_longest_of_1": {"P#1": "0.40 0.34 0.42", "P#2": "-0.31 -0.32 -0.90", "P#3": "-0.89 -0.32 -0.31", "Ga#4": "-0.18 0.01 -0.18", "Ga#5": "0.06 -0.03 0.05", "Ga#6": "0.05 -0.03 0.06", "P#7": "0.19 0.07 0.20", "P#8": "0.38 -0.06 0.39"}, "changes_of_bonds_with_those_moves": {"P#1–P#3": 1.04, "P#1–P#2": 1.07}, "by_method_with_64_sites_and_one_k_point_cm⁻¹": {"r²SCAN": 430, "HSE06": 438, "PBEsol": 417, "RPBE": 429}, "methods'_range_as_%_of_their_mean": 4.8}, {"r²SCAN_wavenumber_cm⁻¹": 418, "degeneracy": 1, "lies": "5% above the host's phonon bands, but so near them that the longest longitudinal optical waves, which the cell lacks, may reach it", "motion": "It mainly stretches Ga#4–P#1.", "shares_of_its_kinetic_energy": {"P#1": 0.33, "Ga#4": 0.17, "P#7": 0.14}, "moves_for_a_longest_of_1": {"P#1": "0.35 -0.86 0.36", "P#2": "-0.05 -0.14 -0.19", "P#3": "-0.19 -0.14 -0.04", "Ga#4": "0.09 0.46 0.09", "P#7": "-0.43 -0.21 -0.44", "P#8": "-0.15 0.05 -0.15"}, "changes_of_bonds_with_those_moves": {"P#1–P#3": 0.19, "P#1–P#2": 0.19, "P#1–Ga#4": 1.38}, "direction_of_P#1's_move": "25° from a ⟨111⟩ direction"}, {"r²SCAN_wavenumber_cm⁻¹": 316, "degeneracy": 1, "lies": "in the gap between the host's phonon bands, from 255 to 329 cm⁻¹", "motion": "It's mostly a motion of other atoms, with under a tenth of its kinetic energy on P#1.", "shares_of_its_kinetic_energy": {"P#3": 0.33, "P#2": 0.31, "Ga#6": 0.04, "Ga#5": 0.04}, "moves_for_a_longest_of_1": {"P#1": "0.12 0.00 -0.11", "P#2": "-0.16 0.90 -0.35", "P#3": "0.35 -0.92 0.16", "Ga#5": "0.13 -0.15 0.12", "Ga#6": "-0.12 0.15 -0.13"}}, {"r²SCAN_wavenumber_cm⁻¹": 302, "degeneracy": 1, "lies": "in the gap between the host's phonon bands, from 255 to 329 cm⁻¹", "motion": "It's mostly a motion of other atoms, with under a tenth of its kinetic energy on P#1.", "shares_of_its_kinetic_energy": {"P#2": 0.32, "P#3": 0.31, "Ga#5": 0.1, "Ga#6": 0.09, "P#1": 0.05}, "moves_for_a_longest_of_1": {"P#1": "0.24 0.18 0.24", "P#2": "0.47 -0.85 0.23", "P#3": "0.23 -0.82 0.47", "Ga#4": "0.02 -0.05 0.02", "Ga#5": "-0.22 0.22 -0.19", "Ga#6": "-0.19 0.22 -0.22", "P#7": "0.02 0.11 0.02", "P#8": "0.05 -0.02 0.03"}, "changes_of_bonds_with_those_moves": {"P#1–P#3": 0.31, "P#1–P#2": 0.31, "P#1–Ga#4": -0.12}}], "light_atoms_in_r²SCAN": [{"atom": "P#1", "neighbours_Å": {"P#3": 2.193, "P#2": 2.193, "Ga#4": 2.213}, "principal_axes": [{"axis": "0.15 -0.97 0.20", "force_constant_eV/Å²": 15.7, "own_wavenumber_cm⁻¹": 371, "quartiles_cm⁻¹": [200, 420, 420]}, {"axis": "0.71 -0.04 -0.70", "force_constant_eV/Å²": 15.4, "own_wavenumber_cm⁻¹": 368, "quartiles_cm⁻¹": [140, 400, 480]}, {"axis": "0.69 0.24 0.69", "force_constant_eV/Å²": 8.66, "own_wavenumber_cm⁻¹": 276, "quartiles_cm⁻¹": [200, 230, 330]}]}], "bonds_by_method_with_64_sites_and_one_k_point_Å": {"mean from P#1 to P#3 and P#2": {"r²SCAN": 2.193, "HSE06": 2.193, "PBEsol": 2.206, "RPBE": 2.201}}, "host_crystal": {"primitive_cell_Å": ["2.7260 -2.7260 0.0000", "-2.7260 0.0000 -2.7260", "2.7260 2.7260 0.0000"], "supercell_matrices": {"64 sites": [[-2, -4, -2], [-2, 0, 2], [-2, 0, -2]]}}, "run_times": ["r²SCAN relaxation, force constants and local modes, in VASP, in the small cell, on a 2×2×2 k-mesh (65 atoms): 6,264 s on 32 vCPUs (AMD EPYC).", "r²SCAN relaxation and displacements, in VASP, in the small cell (65 atoms): 667 s on 16 vCPUs (AMD EPYC).", "HSE06 relaxation and displacements, in VASP, in the small cell (65 atoms): 2,024 s on 32 vCPUs (Intel Xeon).", "PBEsol relaxation and displacements, in VASP, in the small cell (65 atoms): 369 s on 16 vCPUs (AMD EPYC).", "RPBE relaxation and displacements, in VASP, in the small cell (65 atoms): 349 s on 16 vCPUs (Intel Xeon).", "r²SCAN single point at another spin, in VASP, in the small cell (65 atoms): 237 s on 16 vCPUs (AMD EPYC)."]}